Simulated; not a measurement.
{"series": "Ions by the loss of Br from ScBrₙ, in the gas", "what_changes": "the number of Br ligands, n", "about": "These values are gathered from the members' own records, and the series may have further members that aren't given here. A pair of members is compared in the methods that have both. The methods disagree on it if two put it in opposite orders, each by more than any stated margin, and it's otherwise too close to tell if one is within that margin. Signs are counted likewise. A percentage is null where the mean size is within the margin. Agreement between methods doesn't show that they're right.", "quantities": [{"quantity": "the threshold at 0 K of dissociative attachment, with the electron on what is lost, in eV", "methods_and_checks": ["A threshold is the least energy that an electron has to bring for the parts at rest, with no barrier or resonance calculated, and a negative one means that the step gives out energy. Single points in PySCF, in a triple-zeta basis with diffuse functions (quadruple zeta for CCSD(T)), on ωB97X-D3(BJ) structures, with a shared spin–orbit shift and, unless the value is vertical, zero-point energy. A member may never have been made. Each ion has the lowest form that any start reached. Other isomers weren't searched for, and may lie lower. Thresholds of attachment aren't checked against measurements."], "members": [{"member": "e⁻ + ScBr → Sc + Br⁻", "note": "The methods disagree on the spin of ScBr: the singlet is lower in ωB97M-V, by up to 0.06 eV. The relaxed ScBr is taken as the triplet in every method.", "ωB97M-V": 0.46, "PBE0-D3(BJ)": 0.83, "r²SCAN-D4": 1.05, "B2GP-PLYP-D3(BJ)": 0.58, "CCSD(T)": 0.43}, {"member": "e⁻ + ScBr3 → ScBr2 + Br⁻", "note": "ωB97M-V is 0.40 eV from CCSD(T) for this value, so the main value is unsure.", "ωB97M-V": 1.01, "PBE0-D3(BJ)": 1.21, "r²SCAN-D4": 1.26, "B2GP-PLYP-D3(BJ)": 1.37, "CCSD(T)": 1.42}], "agreement": {"margin": 0.05, "all methods": {"on_each_member's_sign": {"agree": 2, "disagree": 0}, "on_each_pair's_order": {"agree": 1, "disagree": 0}}, "PBE0-D3(BJ) against ωB97M-V": {"on_each_member's_sign": {"agree": 2, "disagree": 0}, "on_each_pair's_order": {"agree": 1, "disagree": 0}, "mean_difference": 0.285, "mean_absolute_difference_as_percent_of_the_mean_size": 38.8, "mean_absolute_difference_in_changes_between_members_as_percent_of_their_mean_size": 30.9}, "r²SCAN-D4 against ωB97M-V": {"on_each_member's_sign": {"agree": 2, "disagree": 0}, "on_each_pair's_order": {"agree": 1, "disagree": 0}, "mean_difference": 0.42, "mean_absolute_difference_as_percent_of_the_mean_size": 57.1, "mean_absolute_difference_in_changes_between_members_as_percent_of_their_mean_size": 61.8}, "B2GP-PLYP-D3(BJ) against ωB97M-V": {"on_each_member's_sign": {"agree": 2, "disagree": 0}, "on_each_pair's_order": {"agree": 1, "disagree": 0}, "mean_difference": 0.24, "mean_absolute_difference_as_percent_of_the_mean_size": 32.7, "mean_absolute_difference_in_changes_between_members_as_percent_of_their_mean_size": 43.6}, "CCSD(T) against ωB97M-V": {"on_each_member's_sign": {"agree": 2, "disagree": 0}, "on_each_pair's_order": {"agree": 1, "disagree": 0}, "mean_difference": 0.19, "mean_absolute_difference_as_percent_of_the_mean_size": 29.9, "mean_absolute_difference_in_changes_between_members_as_percent_of_their_mean_size": 80.0}}}]}